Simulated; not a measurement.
{"title": "Diffusion of Ti through ZrB₂, as an interstitial", "series": ["Guests in ZrB₂, between the sites", "Ti in conducting borides, oxides and phosphides, between the sites"], "method": "Plane-wave PAW DFT in our DFT code, in a neutral periodic cell of the ideal crystal, of fixed size, at 0 K, with no zero-point energy or spin–orbit coupling. The learned potential PET-OMat-S 1.0 proposed starting structures, and gives none of the values. r²SCAN relaxed them with quicker settings: a 2×2×2 k-mesh, a smearing of 0.2 eV, coarser grids, larger cores for a host's late metals, and plane waves that fade out around 390 eV. r²SCAN's energies are single points at those structures, on a 5×5×5 mesh (interpolated from a coarser one) with that cutoff at 390 eV and a search for lower electronic and magnetic states, and are extrapolated from a smearing of 0.1 eV to none. PBEsol, RPBE and optB86b-vdW gave single points on the coarse mesh, with spin only where r²SCAN has moments and with those structures stretched to each one's own lattice, and take r²SCAN's correction for the mesh. ", "search": "The potential found 15 forms and tried 64 paths between them. r²SCAN then made 35 relaxations, screened the saddles that could matter by single points, and made 24 climbing-image elastic bands, from bent starts. No saddle's vibrations were calculated. The search lets the guest push out a host atom that stays near, but adds no other defect to the ideal crystal. This is diffusion through the perfect lattice, while in a real film grain boundaries are often much faster.", "definitions": "The migration barrier is the highest saddle of the lowest path found on which the guest can travel without end, over the defect's lowest form. The highest saddle over the guest's own element is the solution energy plus the barrier. The guest comes from hexagonal close-packed Ti. A relaxation volume is by how much the defect would swell the crystal at a fixed shape (which the bulk modulus also assumes), and directions are on the conventional cell's three axes.", "known_errors": "Interstitials' barriers in compounds haven't been checked against measurements. In tests, a final mesh 1.6 times as dense moved 9 barriers by 0.01 eV on average (0.4% of their size, and 0.03 eV at most), and 21 vacancies' formation energies by 0.03 eV on average (1.4% of their size, and 0.13 eV at most). Cells of twice the size moved 14 barriers by 0.09 eV on average (3.0% of their size, and 0.39 eV at most), and 12 vacancies' formation energies by 0.07 eV on average (2.3% of their size, and 0.29 eV at most). VASP in our DFT code's place moved 7 barriers by 0.01 eV on average (0.3% of their size, and 0.02 eV at most), and 4 vacancies' formation energies by 0.01 eV on average (0.3% of their size, and 0.02 eV at most). The search can miss a lower path or form. Of 53 routes that a test searched again, twice as hard and with other potentials, 4 ended with a saddle or a resting form over 0.1 eV lower, and 2 with one that much higher, by up to 23% of the barrier. ", "doubts": ["Some of these results are doubtful; see the notes after them."], "host": {"name": "ZrB₂", "structure": "AlB₂ type", "space_group": "P6/mmm (191)", "r²SCAN lattice constants, Å": [3.168, 3.168, 3.551], "r²SCAN bulk modulus, GPa": 243, "supercell": "192 sites, at least 12.67 Å from their images", "formation energy, eV per atom": {"r²SCAN": -1.07, "PBEsol": -1.08, "RPBE": -1.0, "optB86b-vdW": -1.05}, "r²SCAN mean Bader charges, e": {"Zr": 1.65, "B": -0.83}, "r²SCAN chemical potentials, in eV from the pure elements'": {"Zr-rich": {"Zr": 0.0, "B": -1.6}, "B-rich": {"Zr": -3.2, "B": 0.0}}}, "values": {"migration barrier, eV": {"r²SCAN": 0.92, "PBEsol": 0.7, "RPBE": 0.8, "optB86b-vdW": 0.77}, "solution energy, eV": {"r²SCAN": 10.96, "PBEsol": 11.02, "RPBE": 10.85, "optB86b-vdW": 10.81}, "highest saddle over the guest's own element, eV": {"r²SCAN": 11.87, "PBEsol": 11.72, "RPBE": 11.65, "optB86b-vdW": 11.58}, "directions": "That barrier is for travel within the (0 0 1) plane or any equivalent.", "migration barrier in all three dimensions, eV": {"r²SCAN": 1.09, "PBEsol": 0.79, "RPBE": 1.0, "optB86b-vdW": 0.9}, "agreement": "r²SCAN, PBEsol, RPBE and optB86b-vdW put the migration barrier from 0.70 to 0.92 eV, a spread of 24% of r²SCAN's value."}, "rates": {"about": "Each is log₁₀ of a rate in s⁻¹, as ν exp(−E/kT) with that functional's energy. ν is 7.2 THz, the frequency in a sine-shaped well of the limiting hop's r²SCAN height, length and mass. That leaves out the entropy and the number of equivalent hops, which can add two or more decades, and an error of 0.1 eV is 0.75 decades at 400 °C.", "one interstitial's passages over the highest saddle": {"100 °C": {"r²SCAN": 0.5, "PBEsol": 3.4, "RPBE": 2.0, "optB86b-vdW": 2.4}, "400 °C": {"r²SCAN": 6.0, "PBEsol": 7.6, "RPBE": 6.9, "optB86b-vdW": 7.1}, "800 °C": {"r²SCAN": 8.6, "PBEsol": 9.6, "RPBE": 9.1, "optB86b-vdW": 9.2}}}, "the lowest form, in r²SCAN": {"form": "The guest lies off the sites, 1.07 Å from the nearest. Empty or shared site: Zr (1.1 Å from the guest). An atom of Zr lies off the sites, 1.93 Å from the guest.", "guest's nearest atoms' distances, Å": {"Zr": [1.93], "B": [2.12, 2.12, 2.12, 2.12, 2.12, 2.12]}, "guest's Bader charge, e": 0.8, "guest's Bader volume, Å³": 8.8, "guest's moment, μB": 0.0, "relaxation volume, Å³": 24.4, "atoms around the guest (x y z from it, Å)": "Zr 0.00 0.00 1.93; B 0.00 1.92 -0.90; B 1.66 0.96 -0.90; B -1.66 -0.96 -0.90; B -1.66 0.96 -0.90; B 0.00 -1.92 -0.90; B 1.66 -0.96 -0.90; Zr 0.00 0.00 -2.68; Zr -1.54 2.67 1.07; Zr 3.09 0.00 1.07; Zr -3.09 0.00 1.07; Zr 1.54 -2.67 1.07; Zr 1.54 2.67 1.07; Zr -1.54 -2.68 1.07"}, "the highest saddle, in r²SCAN": {"on a hop in which": "the guest moves 0.66 Å", "guest's nearest atoms' distances, Å": {"B": [1.91, 1.91], "Zr": [2.22, 2.22]}, "guest's Bader charge, e": 0.73, "guest's Bader volume, Å³": 9.2, "guest's moment, μB": 0.41, "relaxation volume, Å³": 22.7, "atoms around the guest (x y z from it, Å)": "B 1.16 -0.67 -1.36; B -1.16 0.67 -1.36; Zr 0.98 1.70 1.04; Zr -0.98 -1.70 1.04; B 0.79 -2.29 -0.92; B 2.38 0.46 -0.92; B -2.39 -0.46 -0.92; B -0.79 2.30 -0.92; B 0.78 -0.45 2.58; B -0.78 0.45 2.58; Zr 2.38 -1.38 0.86; Zr -2.38 1.38 0.86; Zr -0.78 -1.35 -2.70; Zr 0.78 1.35 -2.71; B -0.80 -3.22 -0.94; B -2.39 -2.31 -0.94; B 2.39 2.31 -0.94; B 0.80 3.23 -0.94"}, "path": {"about": "Energies here are r²SCAN's with the quicker settings, over form A, which is the lowest with the final ones. These hops can be repeated without end, and each round advances the guest by 3.17 Å along [1 0 0] on average.", "forms": {"A": {"energy, eV": 0.0, "form": "The guest lies off the sites, 1.07 Å from the nearest. Empty or shared site: Zr (1.1 Å from the guest). An atom of Zr lies off the sites, 1.93 Å from the guest."}, "B": {"energy, eV": 0.66, "form": "The guest lies off the sites, 1.4 Å from the nearest."}}, "hops": [{"from": "A", "to": "B", "in which": "the guest moves 1.28 Å", "top, eV": 0.92}, {"from": "B", "to": "B", "in which": "the guest moves 0.66 Å", "top, eV": 0.91}, {"from": "B", "to": "A", "in which": "the guest moves 1.28 Å", "top, eV": 0.92}]}, "notes_on_the_results": {"doubts": ["The search stopped with hops still untried that might give a lower path."]}, "run_times": ["r²SCAN relaxation of the perfect supercell, in our DFT code (192 atoms): 78 s on 16 vCPUs (AMD EPYC).", "r²SCAN single points at the full cutoff, on the fine mesh with a search for lower electronic states, and on the coarse mesh, in our DFT code (192 atoms): 706 s on 16 vCPUs (Intel Xeon).", "single points in PBEsol, RPBE, optB86b-vdW, in our DFT code (192 atoms): 275 s on 8 vCPUs (AMD EPYC).", "relaxations of a reference crystal or molecule in each functional, in our DFT code, 8 runs (2 to 36 atoms): 6 to 49 s each on 8 vCPUs (AMD EPYC).", "a search for forms and paths with the learned potential PET-OMat-S 1.0, which only proposes structures (193 atoms): 1,315 s on 8 vCPUs (Intel Xeon).", "a stretch of the search for the lowest path, which is many r²SCAN relaxations and elastic bands, in our DFT code, 9 runs (193 atoms): 2,984 to 4,605 s each on 16 vCPUs (AMD EPYC, Intel Xeon).", "a stretch of the search for the lowest path, which is many r²SCAN relaxations and elastic bands, in our DFT code (193 atoms): 415 s on one H100.", "r²SCAN single points at the full cutoff, on the fine mesh with a search for lower electronic states, and on the coarse mesh, in our DFT code, 4 runs (193 atoms): 33 to 83 s each on one H100.", "single points in PBEsol, RPBE, optB86b-vdW, in our DFT code (193 atoms): 45 s on one H100.", "single points in HSE06, in our DFT code (193 atoms): 213 s on one H100."]}